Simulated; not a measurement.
{"formula": "La2Mn12P7", "space_group": "P-6", "property": "Bader charges", "method": {"name": "r²SCAN, with Bader's analysis of the density", "program": "our DFT code", "known_error": "In our tests on over 100 crystals, our DFT code's and VASP's mean charges of an element differed by 0.01 e in the median, and by about 0.3 e at most, in perchlorates, where our DFT code's match a calculation with all the electrons."}, "notes": ["Sites are numbered by element in the order of the structure's list, and are given only where an element's atoms differ by 0.05 e or more.", "A Bader charge is not an oxidation state: in a salt it's usually smaller, and in an alloy it also counts how the atoms share the space.", "Our own script averages the atoms' charges, and gives any maximum of the density on a bond between two like atoms of a non-metal or metalloid to those atoms.", "Electrons between the atoms, as in an electride, count as an atom's unless the density has a maximum there.", "The remaining notes are on the crystal's structure and ground state.", "A non-collinear magnetic order, of which none was calculated, may be lower.", "r²SCAN can give a metal moments that are too large, or that the real one lacks, and can choose the wrong order.", "r²SCAN's large moments on Mn made several metals' volumes over 5% too large in our tests."], "caution": "The crystal's structure or ground state is in some doubt; see the notes after the results.", "structure": {"cell": {"a": 9.817, "c": 3.789}, "sites": [["La", "1a", 0, 0, 0], ["La", "1d", "1/3", "2/3", 0.5], ["Mn", "3j", 0.097, 0.3826, 0], ["Mn", "3j", 0.3947, 0.2155, 0], ["Mn", "3k", 0.0478, 0.7624, 0.5], ["Mn", "3k", 0.5416, 0.1087, 0.5], ["P", "1e", "2/3", "1/3", 0], ["P", "3j", 0.0763, 0.6224, 0], ["P", "3k", 0.2571, 0.0447, 0.5]], "relaxed_in": "r²SCAN", "starting_structure": "a guess, made by putting other elements into another crystal's structure, and relaxing or resizing it with learned potentials"}, "values": {"mean_charges_e": {"La": 1.41, "Mn": 0.62, "P": -1.46}, "charges_of_unlike_sites_e": {"Mn1": 0.58, "Mn2": 0.53, "Mn3": 0.5, "Mn4": 0.84, "P1": -1.33, "P2": -1.47, "P3": -1.49}, "mean_basin_volumes_Å3": {"La": 19.6, "Mn": 11.9, "P": 19.2}}, "ground_state": {"method": "r²SCAN", "program": "our DFT code", "energy_above_hull_meV_per_atom": 24, "magnetic_order": "antiferromagnetic"}, "notes_on_the_results": {"notes": ["The remaining notes are on the crystal's structure and ground state.", "In its magnetic order, a distortion strains the crystal by up to 0.3% and shifts atoms by up to 0.03 Å, which is averaged out in the structure that is given."]}, "run_times": {"this_property": ["Our DFT code, r²SCAN single point with Bader charges (42 atoms, 252 k-points, spin-polarised): 27 min on 16 vCPUs (AMD EPYC)."]}}